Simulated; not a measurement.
{"formula": "Ba2Si2Te5", "space_group": "Pna2_1", "property": "effective masses", "method": {"name": "r²SCAN+rVV10 without spin–orbit coupling or phonons, as the bare bands' conductivity masses, averaged over each edge's carriers at 300 K", "program": "The DFT code and BoltzTraP2 26.3.1", "known_error": "In our tests against HSE06 with spin–orbit coupling, r²SCAN's mean masses were 8% off for the electrons of 12 semiconductors and 13% off for the holes of nine, which were mostly too light."}, "notes": ["A carrier's mass is the harmonic mean over directions.", "The distance to the next band is the least at one k-point, among the states within 0.1 eV of the edge.", "Spin–orbit coupling on its heavy atoms can change the masses markedly.", "Coordinates of k are in the reciprocal axes of the conventional cell.", "The remaining notes are on the crystal's structure and ground state.", "The gap in r²SCAN+rVV10 is typically 20 to 30% too narrow, by our tests."], "values": {"electron_mass_mₑ": 0.59, "electron_masses_by_direction_mₑ": {"along c": 0.32, "along a": 0.7, "along b": 1.7}, "electron_density_of_states_mass_mₑ": 1.0, "effective_density_of_conduction_states_at_300_K_per_cm3": 2.6e+19, "conduction_bottom_at": "zone-boundary point k = (0, 0.5, 0.5)", "distance_to_the_next_conduction_band_eV": 0.0, "hole_mass_mₑ": 1.6, "hole_masses_by_direction_mₑ": {"along c": 1.1, "along b": 1.3, "along a": 3.7}, "hole_density_of_states_mass_mₑ": 2.2, "effective_density_of_valence_states_at_300_K_per_cm3": 8.1e+19, "valence_top_at": "near k = (0.5, 0.5, 0.33)", "distance_to_the_next_valence_band_eV": 0.0}, "structure": {"cell": {"a": 13.396, "b": 9.128, "c": 9.915}, "sites": [["Ba", "4a", 0.1657, 0.1051, 0], ["Ba", "4a", 0.1808, 0.0638, 0.4818], ["Si", "4a", 0.022, 0.3242, 0.6928], ["Si", "4a", 0.0605, 0.5282, 0.3553], ["Te", "4a", 0.0049, 0.9471, 0.2357], ["Te", "4a", 0.0514, 0.6723, 0.9535], ["Te", "4a", 0.081, 0.6998, 0.5499], ["Te", "4a", 0.2093, 0.3473, 0.7193], ["Te", "4a", 0.2059, 0.384, 0.2631]], "relaxed_in": "r²SCAN+rVV10", "starting_structure": "a guess, made by putting other elements into another crystal's structure, and relaxing or resizing it with learned potentials"}, "ground_state": {"method": "r²SCAN+rVV10", "program": "dft", "energy_above_hull_meV_per_atom": 0, "magnetic_order": "none"}, "notes_on_the_results": {"notes": ["Two bands meet at the conduction bottom, to within 5 meV."]}, "run_times": {"this_property": ["r²SCAN+rVV10 single point with band energies, 7 runs (36 atoms, 8 k-points): from 13 s (bands at 1 k-point) to 8.9 min (bands at 320 k-points) on 16 vCPUs (AMD EPYC), summing to 30 min.", "BoltzTraP2, band interpolation and Boltzmann transport (36 atoms, 9 bands, 585 irreducible k-points): 7 s on 4 vCPUs (Intel Xeon).", "Together these used 7.9 vCPU-hours."]}}